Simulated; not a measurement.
{"series": "Core-level shifts of Al in orthorhombic Si₂N₂O", "what_changes": "its site, its partner and the charge", "about": "These values are gathered from the members' own records, and the series may have further members that aren't given here. A pair of members is compared in the methods that have both. The methods disagree on it if two put it in opposite orders, each by more than any stated margin, and it's otherwise too close to tell if one is within that margin. Signs are counted likewise. A percentage is null where the mean size is within the margin. Agreement between methods doesn't show that they're right.", "quantities": [{"quantity": "its Al 2p shift, against the line of Al_Si(-1) in the same crystal, in eV", "methods_and_checks": ["Each is a ΔSCF shift in VASP, with a whole core hole, on r²SCAN's structure in a cell of 160 sites, and is positive for a higher binding energy. A small v is a vacancy. This method missed its lab check: r²SCAN's shifts of hosts' atoms were a mean 56% off those measured for the same bonds at surfaces, at interfaces and in films, mostly too large at charged defects and too small at neutral ones, and its shifts of guests were 89% off. That of Si–H in silicon had the wrong sign, and no metal's line was checked. In our tests on a few gas molecules, the frozen core of this PAW file for Al put two Al 2p shifts a mean 0.15 eV (12%) off all-electron ΔSCF's in PySCF."], "members": [{"member": "Al_Si–C_N(0)", "note": "The Al has 1 O at 1.69 Å, 2 N at 1.81 to 1.83 Å and 1 C at 1.96 Å. With the hole the lowest empty level lies only 0.18 eV in r²SCAN above the highest filled one, at this k-point, and the far atoms feel only part of the charge that they do of a hole in the perfect crystal (58% in r²SCAN). So some charge may have fallen towards that hole, or another final state may lie close by, and this shift is less sure.", "r²SCAN": 0.55, "HSE06": 0.73}, {"member": "Al_Si–F_O(0)", "note": "The Al has 3 N at 1.79 to 1.80 Å and 1 F at 1.83 Å.", "r²SCAN": 1.6, "HSE06": 1.63, "PBEsol": 1.55}, {"member": "Al_Si–H_i(0)", "note": "The Al has 1 O at 1.70 Å and 3 N at 1.80 to 1.96 Å.", "r²SCAN": 1.24, "HSE06": 1.26, "PBEsol": 1.19}, {"member": "Al_Si–O_N(0)", "note": "The Al has 2 O at 1.69 to 1.88 Å and 2 N at 1.80 to 1.81 Å.", "r²SCAN": 1.57, "HSE06": 1.59, "PBEsol": 1.51}, {"member": "Al_Si–P_Si(0)", "note": "The Al has 1 O at 1.77 Å and 3 N at 1.81 to 1.82 Å.", "r²SCAN": 1.01, "HSE06": 1.02, "PBEsol": 0.99}, {"member": "Al_Si–v_N(0)", "note": "The Al has 1 O at 1.67 Å and 2 N at 1.78 Å.", "r²SCAN": 1.69, "HSE06": 1.78, "PBEsol": 1.62}, {"member": "Al_Si–v_O(+1)", "note": "The Al has 3 N at 1.75 to 1.76 Å.", "r²SCAN": 2.11, "HSE06": 2.18, "PBEsol": 2.07}, {"member": "Al_Si–v_O(-1)", "note": "The Al has 3 N at 1.85 to 1.87 Å.", "r²SCAN": 0.1, "HSE06": 0.15, "PBEsol": 0.14}], "agreement": {"margin": 0.1, "all methods": {"on_each_member's_sign": {"agree": 7, "disagree": 0, "too_close_to_tell": 1}, "on_each_pair's_order": {"agree": 26, "disagree": 0, "too_close_to_tell": 2}}, "HSE06 against r²SCAN": {"on_each_member's_sign": {"agree": 7, "disagree": 0, "too_close_to_tell": 1}, "on_each_pair's_order": {"agree": 26, "disagree": 0, "too_close_to_tell": 2}, "mean_difference": 0.0588, "mean_absolute_difference_as_percent_of_the_mean_size": 4.8, "mean_absolute_difference_in_changes_between_members_as_percent_of_their_mean_size": 7.8}, "PBEsol against r²SCAN": {"on_each_member's_sign": {"agree": 6, "disagree": 0, "too_close_to_tell": 1}, "on_each_pair's_order": {"agree": 19, "disagree": 0, "too_close_to_tell": 2}, "mean_difference": -0.0357, "mean_absolute_difference_as_percent_of_the_mean_size": 3.5, "mean_absolute_difference_in_changes_between_members_as_percent_of_their_mean_size": 5.4}}}]}